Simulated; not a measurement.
{"material": "C2/m Zn₂V₂O₇(110) on P2₁/c BaO₂H₂(001)", "family": "junctions of semiconductors and insulators", "design": {"substrate": "BaO2H2", "film": "Zn2V2O7", "fit": 1}, "method": "One abrupt interface between two stoichiometric slabs in vacuum, at 0 K, with the film strained to the substrate. Indices are on the axes of each space group's standard setting. Each crystal was relaxed beforehand in r²SCAN+rVV10 in VASP. The learned potential PET-MAD ranked its faces and endings, and with D3 chose the arrangement, and but for magnetic metals and some other magnets set the film's thinning and inner displacements and each slab's far face, which DFT holds as they are. r²SCAN+rVV10 in our DFT code (PAW, 480 eV, dipole correction) relaxed up to 6 Å on each side of the interface, and the same atoms of each slab alone, for up to three pairs of endings. The values are those of the pair with the highest work of separation less the cost of its two cuts, which is the potential's less what the bare slabs gain in DFT. Band edges are those of the unstrained bulk crystals in HSE06, plus any spin–orbit shift from r²SCAN in VASP, lined up by the atoms' potentials in each slab's middle, and followed to the interface along any field there.", "check_against_measurements": {"summary": "The valence offsets were compared with published measurements on 103 pairs, whatever face was measured, and the conduction offsets on 40, many of them derived from measured gaps. They were 0.91 and 0.93 eV off (root mean square). Half of the valence offsets were within 0.38 eV, but 19 missed by over 1 eV, and the worst by 3.9 eV. Sorted afterwards, those with a face that is said to be made neutral by a partly filled plane, or with a warning of a field, did no better than predicting no change, and those with a gap of over 6 eV were about 1.2 eV off. The work and the dipole are unchecked. About a fifth of the library was added after this comparison: most of its magnets, ordered alloys and semimetals, every crystal of over 24 atoms, and those with Pr, Nd or a noble gas.", "properties": {"valence offset": {"bar": "missed, with a mean error in a change of 0.92 eV, against a bar of 0.35 and 1.76 for predicting no change", "least_change_taken_as_resolved": "0.95 eV"}, "conduction offset": {"bar": "missed, with a mean error in a change of 0.70 eV, against a bar of 0.35 and 1.42 for predicting no change", "least_change_taken_as_resolved": "0.95 eV"}}}, "warnings": ["Only those faces of BaO₂H₂ that have small cells were tried, so it may have one of lower energy.", "Nothing tests how far the two crystals would react in time, or whether this interface could be grown. Other faces, endings or oxygen contents can give very different values."], "caution": "Some of these results are doubtful; see the notes after them.", "substrate": {"formula": "BaO2H2", "space_group": "P2_1/c", "lattice_lengths_A": [6.698, 7.79, 10.963], "face": "(001)", "cells_in_the_ending": 1, "outer_planes_before_relaxing": "BaO, BaO₂H₃ at 0.7 Å, O at 0.9 Å, H at 1.5 Å", "on_the_relaxed_bare_face": "each element's outermost atom lies at a depth of 0.0 Å for H, 0.5 Å for Ba and 0.6 Å for O", "hse06_gap_eV": 6.48, "r2scan_rvv10_gap_without_spin_orbit_coupling_eV": 5.38, "spin_orbit_coupling_included": true, "bare_ionisation_energy_eV": 5.7, "bare_electron_affinity_eV": -0.78}, "film": {"formula": "Zn2V2O7", "space_group": "C2/m", "lattice_lengths_A": [6.448, 8.465, 4.968], "face": "(110)", "cells_in_the_ending": 1, "outer_planes_before_relaxing": "O₂, Zn at 0.6 Å, V at 0.9 Å, O₂ at 2.0 Å", "on_the_relaxed_bare_face": "each element's outermost atom lies at a depth of 0.0 Å for O, 0.6 Å for Zn and 0.9 Å for V", "note": "The lattice lengths are the unstrained crystal's, and the bare levels the strained film's.", "hse06_gap_eV": 3.45, "r2scan_rvv10_gap_without_spin_orbit_coupling_eV": 2.27, "spin_orbit_coupling_included": true, "bare_ionisation_energy_eV": 8.19, "bare_electron_affinity_eV": 4.74}, "fit": "2 cells of Zn₂V₂O₇(110) on 1 of BaO₂H₂(001), with [1-12] along [100], in 52.2 Å² and 168 atoms; the film is strained by +3.4% and −3.5% in the plane and +0.6% along its normal", "values": {"valence_offset_eV": -0.4, "conduction_offset_eV": -3.43, "work_of_separation_J_per_m2": 1.13, "shortest_distance_across_A": 1.83, "interface_dipole_eV": 2.08, "alignment": "staggered (type II), with the lower conduction edge in Zn₂V₂O₇ and the higher valence edge in BaO₂H₂"}, "standard_errors": {}, "definitions": {"valence_offset_eV": "The film's valence edge less the substrate's.", "conduction_offset_eV": "The film's conduction edge less the substrate's.", "work_of_separation_J_per_m2": "The energy to part the interface into two relaxed slabs, with the film still strained.", "shortest_distance_across_A": "The shortest distance between an atom of the substrate and one of the film.", "interface_dipole_eV": "How far joining raises the film's levels against the substrate's, from where a common vacuum level puts them."}, "search": ["the learned potential PET-MAD, with D3's dispersion, relaxed 32 placings, and has a work of separation of 1.13 J/m² for this one", "BaO₂H₂ ends, before relaxing and in one cell of its face, in BaO, BaO₂H₃ at 0.7 Å, O at 0.9 Å, H at 1.5 Å", "Zn₂V₂O₇ ends, before relaxing and in one cell of its face, in O₂, Zn at 0.6 Å, V at 0.9 Å, O₂ at 2.0 Å"], "other_endings": [], "bonding": "shortest distance across 1.83 Å (O–H, the film's atom first); contacts within 1.17 times their covalent radii and 0.7 Å of both atoms' shortest: Zn–O 3.8 per nm² at 1.93–1.96 Å, O–Ba 7.7 per nm² at 2.68–2.98 Å", "structure": {"cell_A": [[6.698, 0.0, 0.0], [0.0, 7.79, 0.0], [0.0, 0.0, 51.2]], "symbols": "Ba O H O H O Ba H O H H O H Ba O H O H O Ba Ba O H O H O Ba H O H H O H Ba O H O H O Ba Ba O H O H O Ba H O H H O H Ba O H O H O Ba Ba O H O H O Ba H O H H O H Ba O H O H O Ba O O Zn V O O O V Zn O O O O Zn V O O O V Zn O O O O Zn V O O O V Zn O O O O Zn V O O O V Zn O O O O Zn V O O O V Zn O O O O Zn V O O O V Zn O O O O Zn V O O O V Zn O O O O Zn V O O O V Zn O O", "substrate_atoms": 80, "positions_from_the_learned_potential_A": [[0.3, 3.86, 6.57], [5.08, 5.3, 7.03], [2.41, 5.72, 6.84], [2.83, 3.45, 6.84], [3.63, 4.01, 6.74], [1.81, 6.32, 7.3], [3.43, 0.97, 7.2], [4.5, 5.84, 7.58], [5.99, 1.44, 7.13], [0.14, 1.23, 7.56], [3.02, 6.61, 8.48], [3.84, 6.79, 9.0], [5.29, 2.0, 8.9], [6.56, 6.75, 9.07], [1.49, 1.17, 9.05], [6.12, 3.7, 9.21], [0.35, 3.96, 9.24], [1.09, 2.04, 9.15], [4.64, 2.25, 9.59], [2.96, 4.28, 9.74], [3.24, 0.4, 11.12], [1.5, 6.21, 11.28], [5.09, 6.04, 11.63], [5.85, 0.05, 11.63], [0.06, 7.48, 11.66], [4.71, 5.15, 11.75], [6.33, 2.77, 11.77], [0.91, 5.74, 11.89], [2.3, 2.83, 11.98], [3.12, 2.74, 12.53], [6.0, 5.05, 12.95], [0.12, 4.96, 13.51], [1.51, 2.05, 13.6], [2.79, 5.03, 13.72], [4.41, 2.64, 13.73], [2.36, 0.31, 13.83], [3.27, 7.74, 13.85], [4.03, 1.75, 13.86], [0.91, 1.57, 14.2], [5.88, 7.4, 14.42], [6.19, 3.5, 15.69], [4.46, 5.47, 15.91], [1.34, 5.64, 16.25], [2.09, 3.85, 16.26], [3.0, 4.21, 16.28], [0.96, 6.54, 16.38], [2.58, 1.13, 16.39], [3.85, 5.94, 16.51], [5.25, 1.07, 16.6], [6.06, 1.15, 17.15], [2.25, 6.64, 17.58], [3.06, 6.72, 18.13], [4.46, 1.85, 18.22], [5.73, 6.66, 18.34], [0.66, 1.25, 18.35], [5.31, 3.58, 18.45], [6.22, 3.94, 18.47], [0.28, 2.15, 18.48], [3.83, 2.32, 18.79], [2.09, 4.28, 19.11], [2.44, 0.42, 20.35], [0.71, 6.3, 20.43], [4.11, 5.87, 21.0], [5.06, 7.78, 20.81], [5.95, 7.39, 20.79], [3.7, 5.02, 21.24], [5.46, 2.74, 21.12], [0.21, 5.79, 21.11], [1.37, 2.82, 21.2], [2.07, 2.49, 21.81], [5.19, 5.04, 22.2], [6.1, 5.1, 22.53], [0.55, 1.89, 23.69], [1.79, 4.69, 23.23], [3.32, 1.76, 22.65], [2.56, 0.35, 23.52], [2.49, 7.22, 23.86], [3.58, 2.15, 23.5], [6.29, 1.96, 23.74], [5.21, 7.4, 23.49], [2.68, 7.61, 44.63], [2.29, 3.74, 44.53], [0.82, 7.33, 44.01], [0.78, 3.98, 43.78], [0.75, 5.55, 43.05], [0.72, 2.84, 42.45], [1.04, 0.19, 42.15], [0.85, 1.6, 41.23], [0.88, 6.15, 41.05], [2.68, 5.58, 40.5], [5.66, 6.07, 40.39], [1.04, 7.76, 39.6], [0.62, 4.35, 39.41], [2.45, 3.72, 39.01], [5.8, 4.38, 38.67], [5.61, 5.76, 37.71], [2.51, 7.03, 37.44], [2.76, 4.4, 37.17], [2.58, 5.78, 36.21], [5.93, 6.45, 35.88], [1.06, 5.81, 35.47], [0.62, 2.48, 35.27], [2.75, 4.13, 34.55], [5.66, 4.7, 34.35], [0.78, 4.07, 33.95], [0.79, 0.83, 33.61], [0.6, 2.22, 32.65], [0.85, 7.38, 32.38], [1.1, 4.75, 32.11], [0.92, 6.13, 31.15], [0.92, 2.9, 30.82], [6.1, 6.2, 30.47], [2.26, 6.71, 30.15], [1.06, 4.42, 29.46], [0.59, 1.06, 29.19], [5.8, 4.42, 29.02], [2.53, 4.95, 28.64], [2.24, 6.12, 27.51], [6.16, 6.67, 27.87], [5.89, 4.16, 26.96], [5.86, 5.78, 26.4], [2.39, 7.02, 25.78], [1.33, 3.06, 25.43], [0.37, 6.16, 25.29], [6.03, 3.72, 44.63], [5.64, 7.63, 44.53], [4.17, 3.43, 44.01], [4.13, 0.09, 43.78], [4.1, 1.65, 43.05], [4.07, 6.73, 42.45], [4.39, 4.09, 42.15], [4.2, 5.5, 41.23], [4.23, 2.26, 41.05], [6.03, 1.68, 40.5], [2.31, 2.18, 40.39], [4.39, 3.86, 39.6], [3.97, 0.45, 39.41], [5.8, 7.61, 39.01], [2.45, 0.48, 38.67], [2.27, 1.87, 37.71], [5.86, 3.14, 37.44], [6.11, 0.51, 37.17], [5.93, 1.89, 36.21], [2.59, 2.55, 35.88], [4.41, 1.91, 35.47], [3.97, 6.38, 35.27], [6.1, 0.23, 34.55], [2.31, 0.8, 34.35], [4.13, 0.17, 33.95], [4.14, 4.73, 33.61], [3.95, 6.11, 32.65], [4.2, 3.49, 32.38], [4.45, 0.86, 32.11], [4.27, 2.24, 31.15], [4.27, 6.8, 30.82], [2.74, 2.24, 30.38], [5.64, 2.83, 30.23], [4.42, 0.48, 29.35], [4.03, 5.09, 29.42], [2.47, 0.6, 28.9], [5.89, 0.55, 28.4], [5.68, 1.37, 26.99], [2.92, 3.51, 27.67], [2.5, 0.91, 26.83], [2.69, 2.54, 26.25], [5.98, 2.68, 25.56], [4.38, 6.18, 25.7], [3.97, 2.75, 25.17]], "relaxed_positions_A": [[0.3, 3.86, 6.57], [5.08, 5.3, 7.03], [2.41, 5.72, 6.84], [2.83, 3.45, 6.84], [3.63, 4.01, 6.74], [1.81, 6.32, 7.3], [3.43, 0.97, 7.2], [4.5, 5.84, 7.58], [5.99, 1.44, 7.13], [0.14, 1.23, 7.56], [3.02, 6.61, 8.48], [3.84, 6.79, 9.0], [5.29, 2.0, 8.9], [6.56, 6.75, 9.07], [1.49, 1.17, 9.05], [6.12, 3.7, 9.21], [0.35, 3.96, 9.24], [1.09, 2.04, 9.15], [4.64, 2.25, 9.59], [2.96, 4.28, 9.74], [3.24, 0.4, 11.12], [1.5, 6.21, 11.28], [5.09, 6.04, 11.63], [5.85, 0.05, 11.63], [0.06, 7.48, 11.66], [4.71, 5.15, 11.75], [6.33, 2.77, 11.77], [0.91, 5.74, 11.89], [2.3, 2.83, 11.98], [3.12, 2.74, 12.53], [6.0, 5.05, 12.95], [0.12, 4.96, 13.51], [1.51, 2.05, 13.6], [2.79, 5.03, 13.72], [4.41, 2.64, 13.73], [2.36, 0.31, 13.83], [3.27, 7.74, 13.85], [4.03, 1.75, 13.86], [0.91, 1.57, 14.2], [5.88, 7.4, 14.42], [6.19, 3.5, 15.69], [4.46, 5.47, 15.91], [1.34, 5.64, 16.25], [2.09, 3.85, 16.26], [3.0, 4.21, 16.28], [0.96, 6.54, 16.38], [2.58, 1.13, 16.39], [3.85, 5.94, 16.51], [5.25, 1.07, 16.6], [6.06, 1.15, 17.15], [2.25, 6.64, 17.58], [3.06, 6.72, 18.13], [4.46, 1.85, 18.22], [5.73, 6.66, 18.34], [0.66, 1.25, 18.35], [5.31, 3.58, 18.45], [6.22, 3.94, 18.47], [0.28, 2.15, 18.48], [3.84, 2.31, 18.82], [2.09, 4.27, 19.06], [2.43, 0.41, 20.31], [0.72, 6.26, 20.53], [4.14, 5.87, 20.95], [5.07, 7.77, 20.82], [5.97, 7.38, 20.8], [3.72, 5.03, 21.2], [5.46, 2.75, 21.09], [0.15, 5.75, 21.14], [1.37, 2.82, 21.19], [2.06, 2.48, 21.8], [5.14, 5.01, 22.24], [6.04, 5.03, 22.62], [0.59, 1.88, 23.68], [1.79, 4.72, 23.12], [3.33, 1.74, 22.65], [2.58, 0.36, 23.5], [2.5, 7.23, 23.83], [3.6, 2.18, 23.48], [6.33, 1.93, 23.76], [5.21, 7.41, 23.45], [2.69, 7.63, 44.6], [2.3, 3.75, 44.51], [0.83, 7.34, 43.99], [0.79, 4.0, 43.76], [0.77, 5.56, 43.03], [0.73, 2.85, 42.42], [1.05, 0.2, 42.13], [0.86, 1.62, 41.21], [0.89, 6.17, 41.03], [2.69, 5.59, 40.48], [5.67, 6.08, 40.37], [1.05, 7.77, 39.57], [0.63, 4.36, 39.39], [2.46, 3.73, 38.99], [5.81, 4.39, 38.65], [5.63, 5.78, 37.69], [2.52, 7.05, 37.41], [2.77, 4.42, 37.15], [2.59, 5.8, 36.19], [5.95, 6.46, 35.85], [1.07, 5.82, 35.45], [0.63, 2.5, 35.25], [2.76, 4.14, 34.52], [5.67, 4.71, 34.33], [0.79, 4.08, 33.93], [0.8, 0.85, 33.59], [0.61, 2.23, 32.63], [0.86, 7.4, 32.35], [1.11, 4.77, 32.09], [0.93, 6.15, 31.13], [0.93, 2.92, 30.79], [6.11, 6.25, 30.45], [2.28, 6.73, 30.15], [1.07, 4.46, 29.45], [0.63, 1.07, 29.18], [5.82, 4.41, 28.97], [2.56, 4.96, 28.63], [2.27, 6.16, 27.52], [6.16, 6.71, 27.87], [5.92, 4.19, 26.95], [5.88, 5.82, 26.39], [2.38, 7.03, 25.75], [1.36, 3.11, 25.41], [0.4, 6.21, 25.29], [6.04, 3.73, 44.6], [5.65, 7.65, 44.51], [4.18, 3.45, 43.99], [4.14, 0.1, 43.76], [4.11, 1.67, 43.03], [4.08, 6.75, 42.42], [4.4, 4.1, 42.13], [4.21, 5.51, 41.21], [4.24, 2.27, 41.03], [6.04, 1.69, 40.48], [2.32, 2.19, 40.37], [4.4, 3.88, 39.57], [3.98, 0.47, 39.39], [5.81, 7.63, 38.99], [2.46, 0.5, 38.65], [2.28, 1.88, 37.69], [5.87, 3.15, 37.41], [6.12, 0.52, 37.15], [5.94, 1.9, 36.19], [2.6, 2.56, 35.85], [4.42, 1.93, 35.45], [3.98, 6.39, 35.25], [6.11, 0.25, 34.52], [2.32, 0.82, 34.33], [4.14, 0.19, 33.93], [4.15, 4.74, 33.59], [3.96, 6.13, 32.63], [4.21, 3.5, 32.35], [4.46, 0.87, 32.09], [4.28, 2.25, 31.13], [4.28, 6.81, 30.79], [2.76, 2.29, 30.38], [5.66, 2.83, 30.21], [4.41, 0.51, 29.34], [4.06, 5.09, 29.43], [2.48, 0.55, 28.82], [5.91, 0.59, 28.4], [5.7, 1.42, 27.0], [2.94, 3.54, 27.66], [2.51, 0.93, 26.79], [2.72, 2.57, 26.22], [6.02, 2.71, 25.53], [4.4, 6.21, 25.7], [4.01, 2.78, 25.16]], "largest_force_eV_per_A": 0.044}, "notes_on_the_results": {"warnings": ["The joined cell has rearranged, moving an atom of O in Zn₂V₂O₇ by 1.3 Å, and another search could end elsewhere.", "Alone, the slab of BaO₂H₂ has rearranged, moving an atom of H by 2.4 Å. Its bare levels are that slab's, and the work is measured against it."]}, "run_times": ["structure search with the learned potential PET-MAD and D3 (168 atoms): 1,015 s on 16 vCPUs (AMD EPYC).", "r²SCAN+rVV10 potentials and edges of a bulk crystal in our DFT code, 2 runs (11 to 40 atoms): 6 to 20 s each on 16 vCPUs (AMD EPYC).", "HSE06 band edges of a bulk crystal in our DFT code (40 atoms): 34 s on 60 vCPUs (Intel Xeon).", "HSE06 band edges of a bulk crystal in our DFT code (11 atoms): 8 s on 16 vCPUs (AMD EPYC).", "r²SCAN+rVV10 relaxation of a slab in our DFT code, 3 runs (80 to 168 atoms): 60 to 714 s each on 16 vCPUs (Intel Xeon).", "r²SCAN+rVV10 single point of a slab in our DFT code, 3 runs (80 to 168 atoms): 58 to 223 s each on 16 vCPUs (Intel Xeon)."]}